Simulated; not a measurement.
{"material": "Pnnm PtGe₂(101) on P-4m2 CdZnTe₂(001) [zincblende (100)]", "family": "metals on semiconductors and insulators", "design": {"substrate": "CdZnTe2", "film": "PtGe2", "fit": 1}, "method": "One abrupt interface between two stoichiometric slabs in vacuum, at 0 K, with the film strained to the substrate. Indices are on the axes of each space group's standard setting. Each crystal was relaxed beforehand in r²SCAN+rVV10 in VASP. The learned potential PET-MAD ranked its faces and endings, and with D3 chose the arrangement, and but for magnetic metals and some other magnets set the film's thinning and inner displacements and each slab's far face, which DFT holds as they are. r²SCAN+rVV10 in our DFT code (PAW, 480 eV, dipole correction) relaxed up to 6 Å on each side of the interface, and the same atoms of each slab alone, for up to three pairs of endings. The values are those of the pair with the highest work of separation less the cost of its two cuts, which is the potential's less what the bare slabs gain in DFT. Band edges are those of the unstrained bulk crystals in HSE06, plus any spin–orbit shift from r²SCAN in VASP, lined up by the atoms' potentials in each slab's middle, and followed to the interface along any field there.", "check_against_measurements": {"summary": "The barriers were compared with published measurements on 249 pairs, whatever face was measured and with a pair's two barriers related by its measured gap, and were 0.45 eV off for electrons and 0.53 for holes (root mean square), with the largest misses on wide gaps. Their differences between two substrates under one metal beat predicting none, though for electrons only narrowly without the gaps of over 5 eV, but those between two metals on one substrate didn't: they were 0.44 eV off against 0.38, though 70% of those measured at 0.2 eV or more had the right sign. The works were compared with those of 62 pairs, mostly from liquid drops on ceramics or glass and then raised by 28% (the median by which the solid metals' calculated surface energies exceed their liquids' measured surface tensions), and were 0.76 J/m² too high on average, most of all on nitrides, SiC and diamond, and their differences were worse than predicting none (1.04 against 0.54 J/m²). The dipole is unchecked. Where two metals' barriers were calculated to differ by 0.65 eV or more, the measured difference was typically a third of that, so a ranking of metals is the calculation's, and may not hold in real contacts. The 25 electron barriers that were calculated at 0.6 eV or less, with 1.5 eV or more for holes, were 0.5 eV too low on average. About a fifth of the library was added after this comparison: most of its magnets, ordered alloys and semimetals, every crystal of over 24 atoms, and those with Pr, Nd or a noble gas. Eleven electron barriers with those metals, seven of them Cr's, were then 0.77 eV off, or 0.43 without Cr on BN, which was 2.2 eV too low. Three more were stopped unfinished.", "properties": {"electron barrier": {"bar": "missed, with an error in a change of substrate of 0.63 eV, against a bar of 0.40 and 1.31 for predicting no change", "least_change_taken_as_resolved": "0.65 eV"}, "hole barrier": {"bar": "missed, with an error in a change of substrate of 0.80 eV, against a bar of 0.40 and 1.71 for predicting no change", "least_change_taken_as_resolved": "0.8 eV"}}, "failed": {"a barrier's change between two metals on one substrate": "an error of 0.44 eV, against a bar of 0.40 and 0.38 for predicting no change", "work of separation": "an error in a change of 1.04 J/m², against a bar of 0.45 and 0.54 for predicting no change"}}, "warnings": ["Under this face, CdZnTe₂'s ordered cell has planes with unlike shares of Cd and Zn, where a random alloy's are alike. So its bare levels and the values belong to this ordering and ending, and needn't be the alloy's.", "CdZnTe₂ is a small ordered cell, which stands for a crystal whose mixed atoms are usually disordered. Its gap and band edges may differ from a random one's by a few tenths of an eV.", "Nothing tests how far the two crystals would react in time, or whether this interface could be grown. Other faces, endings or oxygen contents can give very different values."], "caution": "Some of these results are doubtful; see the notes after them.", "substrate": {"formula": "CdZnTe2", "space_group": "P-4m2", "lattice_lengths_A": [4.431, 4.431, 6.381], "face": "(001)", "cells_in_the_ending": 2, "outer_planes_before_relaxing": "Zn, Te₂ at 1.5 Å", "on_the_relaxed_bare_face": "each element's outermost atom lies at a depth of 0.0 Å for Te, 0.0 Å for Zn and 1.8 Å for Cd", "hse06_gap_eV": 1.53, "r2scan_rvv10_gap_without_spin_orbit_coupling_eV": 1.36, "spin_orbit_coupling_included": true, "bare_ionisation_energy_eV": 5.2, "bare_electron_affinity_eV": 3.67}, "film": {"formula": "PtGe2", "space_group": "Pnnm", "lattice_lengths_A": [5.759, 6.216, 2.939], "face": "(101)", "cells_in_the_ending": 1, "outer_planes_before_relaxing": "Ge₂, Pt₂ at 0.4 Å, Ge₂ at 0.9 Å, Ge₂ at 2.6 Å", "on_the_relaxed_bare_face": "each element's outermost atom lies at a depth of 0.0 Å for Ge and 0.0 Å for Pt", "note": "The lattice lengths are the unstrained crystal's, and the bare levels the strained film's.", "bare_work_function_eV": 4.49}, "fit": "1 cell of PtGe₂(101) on 2 of CdZnTe₂(001), with [10-1] along [110], in 39.3 Å² and 62 atoms; the film is strained by +0.8% and −3.1% in the plane and +1.0% along its normal", "values": {"electron_barrier_eV": 0.69, "hole_barrier_eV": 0.84, "work_of_separation_J_per_m2": 0.85, "shortest_distance_across_A": 2.49, "interface_dipole_eV": 0.13}, "standard_errors": {}, "definitions": {"electron_barrier_eV": "The substrate's conduction edge less the Fermi level.", "hole_barrier_eV": "The Fermi level less the substrate's valence edge.", "work_of_separation_J_per_m2": "The energy to part the interface into two relaxed slabs, with the film still strained.", "shortest_distance_across_A": "The shortest distance between an atom of the substrate and one of the film.", "interface_dipole_eV": "How far joining raises the film's levels against the substrate's, from where a common vacuum level puts them."}, "search": ["the learned potential PET-MAD, with D3's dispersion, relaxed 32 placings, and has a work of separation of 0.85 J/m² for this one", "CdZnTe₂(001) is made neutral by a partly filled outer plane, and ends, before relaxing and in 2 cells of its face, in Zn, Te₂ at 1.5 Å", "PtGe₂ ends, before relaxing and in one cell of its face, in Ge₂, Pt₂ at 0.4 Å, Ge₂ at 0.9 Å, Ge₂ at 2.6 Å", "CdZnTe₂'s indices are on its ordered cell's axes, and its (001) is the (100) face of its parent zincblende"], "other_endings": [], "bonding": "shortest distance across 2.49 Å (Pt–Zn, the film's atom first); contacts within 1.17 times their covalent radii and 0.7 Å of both atoms' shortest: Pt–Zn 2.5 per nm² at 2.49 Å, Ge–Te 5.1 per nm² at 2.80–2.84 Å", "structure": {"cell_A": [[4.431, 4.431, 0.0], [-4.431, 4.431, 0.0], [0.0, 0.0, 50.4]], "symbols": "Zn Te Te Cd Cd Te Te Zn Zn Te Te Cd Cd Te Te Zn Zn Te Te Cd Cd Te Te Zn Zn Te Te Cd Cd Te Te Zn Ge Ge Pt Pt Ge Ge Ge Ge Pt Pt Ge Ge Ge Ge Pt Pt Ge Ge Ge Ge Pt Pt Ge Ge Ge Ge Pt Pt Ge Ge", "substrate_atoms": 32, "positions_from_the_learned_potential_A": [[2.22, 2.22, 6.93], [2.22, 4.67, 6.93], [-2.21, 4.21, 6.93], [-4.42, 4.43, 8.71], [0.01, 4.43, 8.71], [-0.01, 6.64, 10.45], [0.01, 2.21, 10.45], [2.22, 2.22, 11.9], [2.22, 6.65, 11.9], [2.22, 4.43, 13.37], [-2.22, 4.43, 13.37], [0.0, 0.0, 15.09], [0.0, 4.43, 15.09], [0.0, 6.65, 16.82], [0.0, 2.22, 16.82], [2.22, 2.22, 18.28], [2.22, 6.65, 18.28], [2.22, 4.43, 19.75], [-2.22, 4.43, 19.75], [0.0, 0.0, 21.47], [0.0, 4.43, 21.47], [0.0, 6.65, 23.2], [0.0, 2.22, 23.2], [2.22, 2.22, 24.66], [2.22, 6.65, 24.66], [2.21, 4.44, 26.1], [-2.19, 4.43, 26.15], [4.41, 4.45, 27.82], [0.05, 4.44, 27.88], [-0.17, 6.68, 29.55], [0.08, 2.19, 29.59], [-2.25, 2.78, 30.57], [-0.13, 5.23, 43.47], [-1.29, 1.96, 43.47], [2.09, 4.2, 43.42], [-2.32, 4.18, 43.42], [-0.13, 7.64, 43.12], [1.12, 1.97, 43.13], [-1.89, 3.5, 41.1], [1.42, 4.62, 41.1], [0.32, 2.4, 40.68], [0.31, 6.82, 40.68], [-1.89, 5.8, 40.22], [3.73, 4.62, 40.23], [1.56, 6.91, 38.49], [0.4, 3.62, 38.47], [-0.67, 1.41, 38.01], [-0.67, 5.84, 38.01], [-2.9, 4.76, 37.54], [2.7, 3.62, 37.55], [0.61, 5.95, 35.81], [-0.56, 2.7, 35.8], [2.83, 4.92, 35.38], [-1.6, 4.89, 35.33], [-3.85, 3.85, 34.98], [1.77, 2.67, 34.98], [-0.42, 4.81, 33.01], [2.83, 6.01, 33.08], [1.8, 3.77, 32.8], [-2.66, 3.84, 32.77], [-0.44, 7.2, 32.32], [0.78, 1.62, 32.26]], "relaxed_positions_A": [[2.22, 2.22, 6.93], [2.22, 4.67, 6.93], [-2.21, 4.21, 6.93], [-4.42, 4.43, 8.71], [0.01, 4.43, 8.71], [-0.01, 6.64, 10.45], [0.01, 2.21, 10.45], [2.22, 2.22, 11.9], [2.22, 6.65, 11.9], [2.22, 4.43, 13.37], [-2.22, 4.43, 13.37], [0.0, 0.0, 15.09], [0.0, 4.43, 15.09], [0.0, 6.65, 16.82], [0.0, 2.22, 16.82], [2.22, 2.22, 18.28], [2.22, 6.65, 18.28], [2.22, 4.43, 19.75], [-2.22, 4.43, 19.75], [0.0, 0.0, 21.47], [0.0, 4.43, 21.47], [0.0, 6.65, 23.2], [0.0, 2.22, 23.2], [2.22, 2.22, 24.66], [2.22, 6.65, 24.66], [2.22, 4.44, 26.1], [-2.19, 4.42, 26.15], [4.41, 4.43, 27.84], [0.06, 4.43, 27.87], [-0.17, 6.66, 29.54], [0.07, 2.18, 29.58], [-2.25, 2.76, 30.56], [-0.13, 5.23, 43.47], [-1.28, 1.96, 43.48], [2.1, 4.2, 43.42], [-2.32, 4.18, 43.42], [-0.12, 7.65, 43.12], [1.13, 1.97, 43.13], [-1.88, 3.5, 41.1], [1.42, 4.62, 41.1], [0.32, 2.4, 40.68], [0.32, 6.83, 40.68], [-1.89, 5.8, 40.22], [3.73, 4.62, 40.23], [1.57, 6.92, 38.49], [0.4, 3.63, 38.47], [-0.66, 1.41, 38.01], [-0.66, 5.84, 38.01], [-2.89, 4.76, 37.54], [2.71, 3.62, 37.55], [0.62, 5.97, 35.82], [-0.53, 2.72, 35.81], [2.85, 4.94, 35.41], [-1.58, 4.91, 35.34], [-3.82, 3.85, 34.97], [1.8, 2.71, 34.96], [-0.45, 4.81, 32.99], [2.82, 5.98, 33.07], [1.75, 3.76, 32.77], [-2.66, 3.82, 32.77], [-0.46, 7.21, 32.31], [0.77, 1.58, 32.22]], "largest_force_eV_per_A": 0.009}, "notes_on_the_results": {"known_limit": "Against measurements of liquid metals on crystals with a gap, this method's works of separation did worse than predicting no change. They are those of ideal, clean faces, and can be many times the measured ones, above all on diamond, SiC and nitrides. ", "warnings": ["CdZnTe₂'s bare levels, and so the dipole, are those of its partly filled plane, and may be far from a real surface's. So may the line-up, where the crystals hardly bond.", "Alone, the slab of CdZnTe₂ has rearranged, moving an atom of Zn by 1.4 Å. Its bare levels are that slab's, and the work is measured against it.", "Alone, the slab of PtGe₂ has rearranged, moving an atom of Ge by 1.5 Å. Its bare levels are that slab's, and the work is measured against it."]}, "run_times": ["structure search with the learned potential PET-MAD and D3 (62 atoms): 166 s on 16 vCPUs (AMD EPYC).", "r²SCAN+rVV10 potentials and edges of a bulk crystal in our DFT code (4 atoms): 5 s on 16 vCPUs (AMD EPYC).", "HSE06 band edges of a bulk crystal in our DFT code (4 atoms): 8 s on 16 vCPUs (AMD EPYC).", "r²SCAN+rVV10 relaxation of a slab in our DFT code, 3 runs (30 to 62 atoms): 34 to 350 s each on 16 vCPUs (AMD EPYC, Intel Xeon).", "r²SCAN+rVV10 single point of a slab in our DFT code, 3 runs (30 to 62 atoms): 28 to 197 s each on 16 vCPUs (AMD EPYC)."]}